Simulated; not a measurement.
{"formula": "Ca3Ga2Sb4", "space_group": "C2/c", "property": "Bader charges", "method": {"name": "r²SCAN+rVV10, with Bader's analysis of the density", "program": "our DFT code", "known_error": "In our tests on over 100 crystals, our DFT code's and VASP's mean charges of an element differed by 0.01 e in the median, and by about 0.3 e at most, in perchlorates, where our DFT code's match a calculation with all the electrons."}, "notes": ["Sites are numbered by element in the order of the structure's list, and are given only where an element's atoms differ by 0.05 e or more.", "A Bader charge is not an oxidation state: in a salt it's usually smaller, and in an alloy it also counts how the atoms share the space.", "Our own script averages the atoms' charges, and gives any maximum of the density on a bond between two like atoms of a non-metal or metalloid to those atoms.", "The values leave out spin–orbit coupling."], "caution": "The crystal's structure or ground state is in some doubt; see the notes after the results.", "structure": {"cell": {"a": 13.793, "b": 10.896, "c": 7.017, "beta": 92.96}, "sites": [["Ca", "4e", 0, 0.1046, 0.25], ["Ca", "8f", 0.1231, 0.3779, 0.9978], ["Ga", "8f", 0.2039, 0.1184, 0.5896], ["Sb", "8f", 0.1107, 0.3295, 0.4874], ["Sb", "8f", 0.1492, 0.0939, 0.9403]], "relaxed_in": "r²SCAN+rVV10", "starting_structure": "a guess, made by putting other elements into another crystal's structure, and relaxing or resizing it with learned potentials"}, "values": {"mean_charges_e": {"Ca": 1.42, "Ga": 0.33, "Sb": -1.24}, "charges_of_unlike_sites_e": {"Sb1": -1.3, "Sb2": -1.17}, "mean_basin_volumes_Å3": {"Ca": 15.7, "Ga": 19.4, "Sb": 44.4}}, "ground_state": {"method": "r²SCAN+rVV10", "program": "our DFT code", "energy_above_hull_meV_per_atom": 50, "magnetic_order": "none"}, "notes_on_the_results": {"notes": ["The remaining notes are on the crystal's structure and ground state.", "In r²SCAN+rVV10, a gap as narrow as this crystal's is often half the real one, or less."]}, "run_times": {"this_property": ["Our DFT code, r²SCAN+rVV10 single point with Bader charges (18 atoms, 90 k-points): 24 s on 16 vCPUs (AMD EPYC)."]}}